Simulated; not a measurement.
{"material": "Fm-3m Rh₂P(110) on F-43m GaN(110)", "family": "metals on semiconductors and insulators", "design": {"substrate": "GaN F-43m", "film": "Rh2P", "fit": 1}, "method": "One abrupt interface between two stoichiometric slabs in vacuum, at 0 K, with the film strained to the substrate. Indices are on the axes of each space group's standard setting. Each crystal was relaxed beforehand in r²SCAN+rVV10 in VASP. The learned potential PET-MAD ranked its faces and endings, and with D3 chose the arrangement, and but for magnetic metals and some other magnets set the film's thinning and inner displacements and each slab's far face, which DFT holds as they are. r²SCAN+rVV10 in our DFT code (PAW, 480 eV, dipole correction) relaxed up to 6 Å on each side of the interface, and the same atoms of each slab alone, for up to three pairs of endings. The values are those of the pair with the highest work of separation less the cost of its two cuts, which is the potential's less what the bare slabs gain in DFT. Band edges are those of the unstrained bulk crystals in HSE06, plus any spin–orbit shift from r²SCAN in VASP, lined up by the atoms' potentials in each slab's middle, and followed to the interface along any field there.", "check_against_measurements": {"summary": "The barriers were compared with published measurements on 249 pairs, whatever face was measured and with a pair's two barriers related by its measured gap, and were 0.45 eV off for electrons and 0.53 for holes (root mean square), with the largest misses on wide gaps. Their differences between two substrates under one metal beat predicting none, though for electrons only narrowly without the gaps of over 5 eV, but those between two metals on one substrate didn't: they were 0.44 eV off against 0.38, though 70% of those measured at 0.2 eV or more had the right sign. The works were compared with those of 62 pairs, mostly from liquid drops on ceramics or glass and then raised by 28% (the median by which the solid metals' calculated surface energies exceed their liquids' measured surface tensions), and were 0.76 J/m² too high on average, most of all on nitrides, SiC and diamond, and their differences were worse than predicting none (1.04 against 0.54 J/m²). The dipole is unchecked. Where two metals' barriers were calculated to differ by 0.65 eV or more, the measured difference was typically a third of that, so a ranking of metals is the calculation's, and may not hold in real contacts. The 25 electron barriers that were calculated at 0.6 eV or less, with 1.5 eV or more for holes, were 0.5 eV too low on average. About a fifth of the library was added after this comparison: most of its magnets, ordered alloys and semimetals, every crystal of over 24 atoms, and those with Pr, Nd or a noble gas. Eleven electron barriers with those metals, seven of them Cr's, were then 0.77 eV off, or 0.43 without Cr on BN, which was 2.2 eV too low. Three more were stopped unfinished.", "properties": {"electron barrier": {"bar": "missed, with an error in a change of substrate of 0.63 eV, against a bar of 0.40 and 1.31 for predicting no change", "least_change_taken_as_resolved": "0.65 eV"}, "hole barrier": {"bar": "missed, with an error in a change of substrate of 0.80 eV, against a bar of 0.40 and 1.71 for predicting no change", "least_change_taken_as_resolved": "0.8 eV"}}, "failed": {"a barrier's change between two metals on one substrate": "an error of 0.44 eV, against a bar of 0.40 and 0.38 for predicting no change", "work of separation": "an error in a change of 1.04 J/m², against a bar of 0.45 and 0.54 for predicting no change"}}, "known_limit": "Against measurements of liquid metals on crystals with a gap, this method's works of separation did worse than predicting no change. They are those of ideal, clean faces, and can be many times the measured ones, above all on diamond, SiC and nitrides. Our DFT code often warns that a k-mesh, which is shifted off Γ, lacks the crystal's symmetry. For 107 bulk crystals with that warning, the HSE06 gaps were within 0.1 eV of VASP's. Its effect on the slabs is untested.", "warnings": ["Nothing tests how far the two crystals would react in time, or whether this interface could be grown. Other faces, endings or oxygen contents can give very different values."], "substrate": {"formula": "GaN", "space_group": "F-43m", "lattice_lengths_A": [4.497, 4.497, 4.497], "face": "(110)", "cells_in_the_ending": 1, "outer_planes_before_relaxing": "GaN, GaN at 1.6 Å", "on_the_relaxed_bare_face": "each element's outermost atom lies at a depth of 0.0 Å for N and 0.2 Å for Ga", "hse06_gap_eV": 3.0, "r2scan_rvv10_gap_without_spin_orbit_coupling_eV": 2.14, "spin_orbit_coupling_included": true, "bare_ionisation_energy_eV": 6.66, "bare_electron_affinity_eV": 3.66}, "film": {"formula": "Rh2P", "space_group": "Fm-3m", "lattice_lengths_A": [5.498, 5.498, 5.498], "face": "(110)", "cells_in_the_ending": 1, "outer_planes_before_relaxing": "Rh₂P, Rh₂P at 1.9 Å", "on_the_relaxed_bare_face": "each element's outermost atom lies at a depth of 0.0 Å for Rh and 0.0 Å for P", "note": "The lattice lengths are the unstrained crystal's, and the bare levels the strained film's.", "bare_work_function_eV": 4.88}, "fit": "2 cells of Rh₂P(110) on 3 of GaN(110), with [001] along [1-1-2], in 42.9 Å² and 108 atoms; the film is strained by +0.2% and +0.2% in the plane and +0.0% along its normal", "values": {"electron_barrier_eV": 1.22, "hole_barrier_eV": 1.78, "work_of_separation_J_per_m2": 1.95, "shortest_distance_across_A": 1.71, "interface_dipole_eV": -0.0}, "standard_errors": {}, "definitions": {"electron_barrier_eV": "The substrate's conduction edge less the Fermi level.", "hole_barrier_eV": "The Fermi level less the substrate's valence edge.", "work_of_separation_J_per_m2": "The energy to part the interface into two relaxed slabs, with the film still strained.", "shortest_distance_across_A": "The shortest distance between an atom of the substrate and one of the film.", "interface_dipole_eV": "How far joining raises the film's levels against the substrate's, from where a common vacuum level puts them."}, "search": ["the learned potential PET-MAD, with D3's dispersion, relaxed 32 placings, and has a work of separation of 2.08 J/m² for this one", "GaN ends, before relaxing and in one cell of its face, in GaN, GaN at 1.6 Å", "Rh₂P ends, before relaxing and in one cell of its face, in Rh₂P, Rh₂P at 1.9 Å"], "other_endings": [], "bonding": "shortest distance across 1.71 Å (P–N, the film's atom first); contacts within 1.17 times their covalent radii and 0.7 Å of both atoms' shortest: P–N 2.3 per nm² at 1.71 Å, Rh–N 4.7 per nm² at 2.06–2.22 Å, Rh–Ga 9.3 per nm² at 2.48–2.73 Å", "structure": {"cell_A": [[3.18, 4.497, 0.0], [-6.359, 4.497, 0.0], [0.0, 0.0, 43.2]], "symbols": "Ga N Ga N Ga N Ga N Ga N Ga N Ga N Ga N Ga N Ga N Ga N Ga N Ga N Ga N Ga N Ga N Ga N Ga N Ga N Ga N Ga N Ga N Ga N Ga N Ga N Ga N Ga N Ga N Ga N Ga N Ga N Ga N Ga N Ga N Ga N Ga N Rh Rh P Rh Rh P Rh Rh P Rh Rh P Rh Rh P Rh Rh P Rh Rh P Rh Rh P Rh Rh P Rh Rh P Rh Rh P Rh Rh P", "substrate_atoms": 72, "positions_from_the_learned_potential_A": [[-1.59, 6.96, 7.28], [-3.18, 3.36, 7.05], [-3.18, 4.51, 8.61], [-1.59, 5.61, 8.65], [-1.59, 6.75, 10.26], [-3.18, 7.88, 10.24], [-3.18, 4.5, 11.83], [-1.59, 5.62, 11.83], [-1.59, 6.74, 13.42], [-3.18, 7.87, 13.42], [-0.0, 4.5, 15.01], [-1.59, 5.62, 15.01], [-1.59, 6.74, 16.6], [-3.18, 3.37, 16.6], [-3.18, 4.5, 18.19], [-1.59, 5.62, 18.19], [-1.59, 6.75, 19.76], [-3.18, 7.87, 19.78], [-3.18, 4.51, 21.34], [-1.59, 5.62, 21.34], [-1.62, 6.8, 22.87], [-3.21, 7.89, 22.96], [-3.12, 4.32, 24.57], [-1.6, 5.59, 24.37], [1.59, 2.47, 7.28], [-3.18, 7.86, 7.05], [0.0, 0.02, 8.61], [-4.77, 5.61, 8.65], [1.59, 2.26, 10.26], [0.0, 3.38, 10.24], [0.0, 0.0, 11.83], [-4.77, 5.62, 11.83], [1.59, 2.25, 13.42], [0.0, 3.37, 13.42], [-3.18, 4.5, 15.01], [-4.77, 5.62, 15.01], [1.59, 2.25, 16.6], [-3.18, 7.87, 16.6], [0.0, 0.0, 18.19], [-4.77, 5.62, 18.19], [1.59, 2.25, 19.78], [-0.0, 3.37, 19.78], [-0.01, 0.01, 21.36], [-4.77, 5.62, 21.36], [-4.74, 6.71, 22.98], [0.02, 3.34, 22.96], [-0.04, 0.06, 24.56], [-4.7, 5.46, 24.44], [-1.59, 2.47, 7.28], [0.0, 3.36, 7.05], [0.0, 4.51, 8.61], [1.59, 5.61, 8.65], [-1.59, 2.26, 10.26], [-3.18, 3.38, 10.24], [-0.0, 4.5, 11.83], [-1.59, 1.12, 11.83], [-1.59, 2.25, 13.42], [-3.18, 3.37, 13.42], [3.18, 4.5, 15.01], [1.59, 5.62, 15.01], [-1.59, 2.25, 16.6], [-0.0, 3.37, 16.6], [-0.0, 4.5, 18.19], [-1.59, 1.12, 18.19], [-1.59, 2.25, 19.77], [-3.18, 3.37, 19.77], [0.01, 4.49, 21.37], [1.59, 5.62, 21.35], [-1.59, 2.24, 22.94], [-3.17, 3.34, 22.9], [0.05, 4.47, 24.51], [-1.64, 1.2, 24.54], [0.38, 2.39, 36.15], [-1.2, 6.89, 36.14], [-5.18, 4.64, 36.12], [-2.8, 8.0, 34.24], [-4.39, 5.76, 34.24], [-2.01, 5.76, 34.28], [-2.8, 4.64, 32.33], [1.97, 4.63, 32.33], [-5.19, 4.64, 32.32], [-2.81, 7.99, 30.37], [-4.39, 5.74, 30.41], [-2.01, 5.76, 30.37], [-2.84, 4.65, 28.44], [-1.14, 6.83, 28.47], [-5.2, 4.58, 28.46], [-2.86, 7.81, 26.67], [-4.56, 5.66, 26.49], [-1.38, 6.31, 25.91], [-2.8, 4.63, 36.15], [1.98, 4.64, 36.14], [-2.0, 2.39, 36.12], [0.37, 5.75, 34.24], [-1.21, 3.52, 34.24], [1.17, 3.51, 34.28], [0.38, 2.39, 32.33], [-1.21, 6.88, 32.33], [-2.01, 2.39, 32.32], [0.39, 5.76, 30.43], [-1.21, 3.54, 30.41], [1.18, 3.52, 30.41], [0.35, 2.33, 28.53], [1.9, 4.66, 28.45], [-2.0, 2.46, 28.51], [-2.38, 2.38, 26.23], [-0.6, 4.48, 26.97], [1.27, 3.3, 26.66]], "relaxed_positions_A": [[-1.59, 6.96, 7.28], [-3.18, 3.36, 7.05], [-3.18, 4.51, 8.61], [-1.59, 5.61, 8.65], [-1.59, 6.75, 10.26], [-3.18, 7.88, 10.24], [-3.18, 4.5, 11.83], [-1.59, 5.62, 11.83], [-1.59, 6.74, 13.42], [-3.18, 7.87, 13.42], [0.0, 4.5, 15.01], [-1.59, 5.62, 15.01], [-1.59, 6.74, 16.6], [-3.18, 3.37, 16.6], [-3.18, 4.5, 18.19], [-1.59, 5.62, 18.19], [-1.59, 6.75, 19.76], [-3.18, 7.87, 19.78], [-3.18, 4.51, 21.35], [-1.59, 5.62, 21.35], [-1.62, 6.81, 22.88], [-3.22, 7.89, 22.96], [-3.12, 4.3, 24.58], [-1.61, 5.6, 24.39], [1.59, 2.47, 7.28], [-3.18, 7.86, 7.05], [0.0, 0.02, 8.61], [-4.77, 5.61, 8.65], [1.59, 2.26, 10.26], [0.0, 3.38, 10.24], [0.0, 0.0, 11.83], [-4.77, 5.62, 11.83], [1.59, 2.25, 13.42], [0.0, 3.37, 13.42], [-3.18, 4.5, 15.01], [-4.77, 5.62, 15.01], [1.59, 2.25, 16.6], [-3.18, 7.87, 16.6], [0.0, 0.0, 18.19], [-4.77, 5.62, 18.19], [1.59, 2.25, 19.78], [-0.0, 3.37, 19.78], [-0.01, 0.01, 21.36], [-4.77, 5.62, 21.36], [-4.74, 6.71, 22.99], [0.01, 3.33, 22.97], [-0.05, 0.06, 24.58], [-4.7, 5.44, 24.44], [-1.59, 2.47, 7.28], [0.0, 3.36, 7.05], [0.0, 4.51, 8.61], [1.59, 5.61, 8.65], [-1.59, 2.26, 10.26], [-3.18, 3.38, 10.24], [0.0, 4.5, 11.83], [-1.59, 1.12, 11.83], [-1.59, 2.25, 13.42], [-3.18, 3.37, 13.42], [3.18, 4.5, 15.01], [1.59, 5.62, 15.01], [-1.59, 2.25, 16.6], [0.0, 3.37, 16.6], [0.0, 4.5, 18.19], [-1.59, 1.12, 18.19], [-1.59, 2.25, 19.77], [-3.18, 3.37, 19.77], [0.0, 4.49, 21.37], [1.59, 5.61, 21.34], [-1.59, 2.23, 22.94], [-3.17, 3.34, 22.9], [0.04, 4.48, 24.51], [-1.65, 1.19, 24.53], [0.39, 2.4, 36.19], [-1.19, 6.91, 36.19], [-5.17, 4.65, 36.16], [-2.8, 8.02, 34.28], [-4.38, 5.78, 34.28], [-2.0, 5.78, 34.32], [-2.79, 4.65, 32.37], [1.98, 4.65, 32.37], [-5.18, 4.65, 32.36], [-2.79, 8.02, 30.39], [-4.38, 5.76, 30.46], [-2.01, 5.78, 30.38], [-2.84, 4.68, 28.45], [-1.11, 6.84, 28.46], [-5.2, 4.59, 28.49], [-2.86, 7.8, 26.69], [-4.56, 5.63, 26.49], [-1.4, 6.28, 25.95], [-2.79, 4.65, 36.19], [1.98, 4.66, 36.19], [-1.99, 2.41, 36.16], [0.38, 5.77, 34.28], [-1.2, 3.53, 34.28], [1.18, 3.53, 34.32], [0.39, 2.41, 32.37], [-1.2, 6.9, 32.37], [-2.0, 2.41, 32.36], [0.41, 5.8, 30.45], [-1.19, 3.57, 30.43], [1.19, 3.53, 30.43], [0.36, 2.33, 28.55], [1.89, 4.69, 28.46], [-1.98, 2.5, 28.54], [-2.41, 2.37, 26.24], [-0.59, 4.44, 26.98], [1.29, 3.28, 26.71]], "largest_force_eV_per_A": 0.032}, "run_times": ["structure search with the learned potential PET-MAD and D3 (108 atoms): 293 s on 16 vCPUs (AMD EPYC).", "r²SCAN+rVV10 potentials and edges of a bulk crystal in our DFT code (2 atoms): 6 s on 16 vCPUs (AMD EPYC).", "HSE06 band edges of a bulk crystal in our DFT code (2 atoms): 4 s on 16 vCPUs (AMD EPYC).", "r²SCAN+rVV10 relaxation of a slab in our DFT code, 3 runs (36 to 108 atoms): 32 to 204 s each on 16 vCPUs (AMD EPYC, Intel Xeon).", "r²SCAN+rVV10 single point of a slab in our DFT code, 3 runs (36 to 108 atoms): 29 to 272 s each on 16 vCPUs (AMD EPYC, Intel Xeon)."]}